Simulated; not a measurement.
{"formula": "Ti4Ir2N", "space_group": "Fd-3m", "property": "magnetic ground state among collinear orders", "method": {"name": "r²SCAN", "program": "dft", "known_error": "On metals with no moment on V to Ni or in an f shell in our tests, it told rightly whether a magnet has a net moment or is an antiferromagnet in 4 of 7, gave moments to 7 of 18 that have no magnetic order, and made weak magnets' moments several times too large. Its competing phases and elements may have used any of our builds. Put on one zero, their energies agreed within 0.13 meV per atom in nine of ten, but about one magnetic run in fifty ended in another state."}, "notes": ["The moments are spins alone, and a site's is that within a sphere whose radius is about 0.4 of its atom's shortest bond.", "A label such as Ti2 counts that element's sites, in the structure's order.", "The values with spin–orbit coupling rest on a further run, with no atom moved and the spins started along c. All the others leave it out.", "The polarisation is averaged over about 0.1 eV."], "caution": "Some of these results are doubtful; see the notes after them.", "values": {"magnetic_order": "ferromagnetic", "kind_of_order_is_decided_in_this_method": false, "net_moment_μB_per_formula_unit": 0.22, "magnetisation_T": 0.027, "site_moments_μB": {"Ti2": 0.04}, "spin_polarisation_at_fermi_level_percent": 19, "with_spin_orbit": {"net_spin_moment_μB_per_formula_unit": 0.11}, "without_it_on_the_same_k_points": {"net_spin_moment_μB_per_formula_unit": 0.24}, "list_of_orders": [{"order": "parallel spins", "energy_meV_per_magnetic_atom": 0}, {"order": "no moments", "energy_meV_per_magnetic_atom": 0.7}]}, "structure": {"origin_choice": 2, "cell": {"a": 11.602}, "sites": [["Ti", "16c", 0, 0, 0], ["Ti", "48f", 0.4431, 0.125, 0.125], ["Ir", "32e", 0.2132, 0.2132, 0.2132], ["N", "16d", 0.5, 0.5, 0.5]], "relaxed_in": "r²SCAN", "starting_structure": "a guess, made by putting other elements into another crystal's structure, and relaxing or resizing it with learned potentials"}, "ground_state": {"method": "r²SCAN", "program": "dft", "energy_above_hull_meV_per_atom": 23}, "notes_on_the_results": {"notes": ["By their coarse meshes of k-points, the list's energies can be several meV off.", "The magnetic order is undecided, since the lowest states are too close to rank with confidence. The values are for one of them. The pairs that N bridges at over 140° are Ti–N–Ti at 4.31 Å (180°). DFT often gives a metal weak moments that the real one lacks, so this one's may not be real.", "This is the lowest state found from nine collinear starts. The list's distances and energies, per magnetic atom, are from rougher runs with fewer k-points, on the structure relaxed from parallel spins. With the full k-points, and relaxed only where that promised a gain, the best other state lies 0.1 meV per magnetic atom higher. The atoms that count as magnetic here are 3/4 of the Ti."]}}